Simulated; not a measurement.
{"formula": "Zr12AlSn3", "space_group": "P4/mmm", "property": "plasma frequency and Fermi velocity", "method": {"name": "r²SCAN", "program": "The DFT code and BoltzTraP2 26.3.1", "known_error": "In our tests on 28 metals, its plasma frequencies missed the measured ones by 13% in the median and were mostly too high, most of all in the magnets Fe and FeSn, at 1.7 and 2.6 times the measured."}, "notes": ["BoltzTraP2 interpolated the bands from 7223 irreducible k-points. The sums over the Fermi surface are at 300 K, without spin–orbit coupling. The plasma frequency is Drude's, unscreened. All electrons are taken to have one mean free path λ, which isn't calculated. Correlations that make electrons heavier are left out."], "structure": {"cell": {"a": 4.435, "c": 17.873}, "sites": [["Zr", "1a", 0, 0, 0], ["Zr", "1b", 0, 0, 0.5], ["Zr", "2g", 0, 0, 0.2463], ["Zr", "4i", 0, 0.5, 0.1202], ["Zr", "4i", 0, 0.5, 0.373], ["Al", "1c", 0.5, 0.5, 0], ["Sn", "1d", 0.5, 0.5, 0.5], ["Sn", "2h", 0.5, 0.5, 0.2483]], "relaxed_in": "r²SCAN", "starting_structure": "a guess, made by putting other elements into another crystal's structure, and relaxing or resizing it with learned potentials"}, "values": {"plasma_frequency_eV": 3.11, "rms_fermi_velocity_1e5_m_per_s": 3.08, "resistivity_times_mean_free_path_1e-16_ohm_m2": 17.4, "lowest_plasma_frequency_eV": 2.77, "highest_plasma_frequency_eV": 3.26, "resistivity_times_mean_free_path_along_best_axis_1e-16_ohm_m2": 16.0, "resistivity_times_mean_free_path_along_worst_axis_1e-16_ohm_m2": 20.9}, "ground_state": {"method": "r²SCAN", "program": "dft", "energy_above_hull_meV_per_atom": 32, "magnetic_order": "none"}, "notes_on_the_results": {"notes": ["The plasma frequency is 3.26 eV in the ab plane and 2.77 along c, with a root mean square of 3.11. On their own k-mesh, these sums have 0.86 states per eV and atom at the Fermi level.", "The resistivity times λ is 16.0 × 10⁻¹⁶ Ω m² in the ab plane and 20.9 along c, with a harmonic mean of 17.4."]}, "run_times": {"this_property": ["r²SCAN single point with band energies, 21 runs (16 atoms, 243 k-points): from 11 s (bands at 40 k-points) to 82 s (bands at 1,032 k-points) on 16 vCPUs, summing to 17 min.", "BoltzTraP2, band interpolation and Boltzmann transport, 6 runs (16 atoms, 14 bands): from 4 s (40 irreducible k-points) to 80 s (2,673 irreducible k-points) on 4 vCPUs (AMD EPYC), summing to 1.9 min.", "BoltzTraP2, band interpolation and Boltzmann transport (16 atoms, 14 bands, 7,223 irreducible k-points): 5.0 min on 32 vCPUs (AMD EPYC).", "Together these used 7.3 vCPU-hours."]}}